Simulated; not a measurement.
{"material": "P4₂/mnm MgF₂(100) on P4/nmm LaOCl(001)", "family": "junctions of semiconductors and insulators", "design": {"substrate": "LaOCl", "film": "MgF2", "fit": 1}, "method": "One abrupt interface between two stoichiometric slabs in vacuum, at 0 K, with the film strained to the substrate. Indices are on the axes of each space group's standard setting. Each crystal was relaxed beforehand in r²SCAN+rVV10 in VASP. The learned potential PET-MAD ranked its faces and endings, and with D3 chose the arrangement, and but for magnetic metals and some other magnets set the film's thinning and inner displacements and each slab's far face, which DFT holds as they are. r²SCAN+rVV10 in our DFT code (PAW, 480 eV, dipole correction) relaxed up to 6 Å on each side of the interface, and the same atoms of each slab alone, for up to three pairs of endings. The values are those of the pair with the highest work of separation less the cost of its two cuts, which is the potential's less what the bare slabs gain in DFT. Band edges are those of the unstrained bulk crystals in HSE06, plus any spin–orbit shift from r²SCAN in VASP, lined up by the atoms' potentials in each slab's middle, and followed to the interface along any field there.", "check_against_measurements": {"summary": "The valence offsets were compared with published measurements on 103 pairs, whatever face was measured, and the conduction offsets on 40, many of them derived from measured gaps. They were 0.91 and 0.93 eV off (root mean square). Half of the valence offsets were within 0.38 eV, but 19 missed by over 1 eV, and the worst by 3.9 eV. Sorted afterwards, those with a face that is said to be made neutral by a partly filled plane, or with a warning of a field, did no better than predicting no change, and those with a gap of over 6 eV were about 1.2 eV off. The work and the dipole are unchecked. About a fifth of the library was added after this comparison: most of its magnets, ordered alloys and semimetals, every crystal of over 24 atoms, and those with Pr, Nd or a noble gas.", "properties": {"valence offset": {"bar": "missed, with a mean error in a change of 0.92 eV, against a bar of 0.35 and 1.76 for predicting no change", "least_change_taken_as_resolved": "0.95 eV"}, "conduction offset": {"bar": "missed, with a mean error in a change of 0.70 eV, against a bar of 0.35 and 1.42 for predicting no change", "least_change_taken_as_resolved": "0.95 eV"}}}, "warnings": ["Nothing tests how far the two crystals would react in time, or whether this interface could be grown. Other faces, endings or oxygen contents can give very different values."], "caution": "Some of these results are doubtful; see the notes after them.", "substrate": {"formula": "LaOCl", "space_group": "P4/nmm", "lattice_lengths_A": [4.099, 4.099, 6.889], "face": "(001)", "cells_in_the_ending": 1, "outer_planes_before_relaxing": "Cl, La at 1.3 Å, O₂ at 2.5 Å", "on_the_relaxed_bare_face": "each element's outermost atom lies at a depth of 0.0 Å for Cl, 1.4 Å for La and 2.6 Å for O", "hse06_gap_eV": 5.6, "r2scan_rvv10_gap_without_spin_orbit_coupling_eV": 4.47, "spin_orbit_coupling_included": true, "bare_ionisation_energy_eV": 8.01, "bare_electron_affinity_eV": 2.41}, "film": {"formula": "MgF2", "space_group": "P4_2/mnm", "lattice_lengths_A": [4.586, 4.586, 3.027], "face": "(100)", "cells_in_the_ending": 1, "outer_planes_before_relaxing": "F, Mg at 0.9 Å, F at 1.8 Å, F at 2.3 Å", "on_the_relaxed_bare_face": "each element's outermost atom lies at a depth of 0.0 Å for F and 1.0 Å for Mg", "note": "The lattice lengths are the unstrained crystal's, and the bare levels the strained film's.", "hse06_gap_eV": 9.63, "r2scan_rvv10_gap_without_spin_orbit_coupling_eV": 8.14, "spin_orbit_coupling_included": false, "bare_ionisation_energy_eV": 11.55, "bare_electron_affinity_eV": 1.92}, "fit": "6 cells of MgF₂(100) on 5 of LaOCl(001), with [010] along [120], in 84.0 Å² and 234 atoms; the film is strained by +0.9% and −0.1% in the plane and −0.3% along its normal", "values": {"valence_offset_eV": -3.38, "conduction_offset_eV": 0.65, "work_of_separation_J_per_m2": 0.38, "shortest_distance_across_A": 2.32, "interface_dipole_eV": 0.16, "alignment": "straddling (type I), with the lower conduction edge in LaOCl and the higher valence edge in LaOCl"}, "standard_errors": {}, "definitions": {"valence_offset_eV": "The film's valence edge less the substrate's.", "conduction_offset_eV": "The film's conduction edge less the substrate's.", "work_of_separation_J_per_m2": "The energy to part the interface into two relaxed slabs, with the film still strained.", "shortest_distance_across_A": "The shortest distance between an atom of the substrate and one of the film.", "interface_dipole_eV": "How far joining raises the film's levels against the substrate's, from where a common vacuum level puts them."}, "search": ["the learned potential PET-MAD, with D3's dispersion, relaxed 32 placings, and has a work of separation of 0.44 J/m² for this one", "LaOCl ends, before relaxing and in one cell of its face, in Cl, La at 1.3 Å, O₂ at 2.5 Å", "MgF₂ ends, before relaxing and in one cell of its face, in F, Mg at 0.9 Å, F at 1.8 Å, F at 2.3 Å"], "other_endings": [], "bonding": "shortest distance across 2.32 Å (F–La, the film's atom first); contacts within 1.17 times their covalent radii and 0.7 Å of both atoms' shortest: F–La 6.0 per nm² at 2.32–2.73 Å, Mg–Cl 6.0 per nm² at 2.56–2.68 Å", "structure": {"cell_A": [[4.099, 8.198, 0.0], [-8.198, 4.099, 0.0], [0.0, 0.0, 51.84]], "symbols": "Cl La O O La Cl Cl La O O La Cl Cl La O O La Cl Cl La O O La Cl Cl La O O La Cl Cl La O O La Cl Cl La O O La Cl Cl La O O La Cl Cl La O O La Cl Cl La O O La Cl Cl La O O La Cl Cl La O O La Cl Cl La O O La Cl Cl La O O La Cl Cl La O O La Cl F Mg F F Mg F F Mg F F Mg F F Mg F F Mg F F Mg F F Mg F F Mg F F Mg F F Mg F F Mg F F Mg F F Mg F F Mg F F Mg F F Mg F F Mg F F Mg F F Mg F F Mg F F Mg F F Mg F F Mg F F Mg F F Mg F F Mg F F Mg F F Mg F F Mg F F Mg F F Mg F F Mg F F Mg F F Mg F F Mg F F Mg F F Mg F F Mg F F Mg F F Mg F F Mg F F Mg F F Mg F F Mg F F Mg F F Mg F F Mg F", "substrate_atoms": 90, "positions_from_the_learned_potential_A": [[-2.05, 4.1, 6.73], [-4.1, 6.15, 8.15], [-4.09, 4.1, 9.36], [-2.05, 6.15, 9.36], [-2.05, 4.1, 10.57], [-4.1, 6.15, 11.92], [-2.05, 4.1, 13.72], [-4.1, 6.15, 15.06], [-4.1, 4.1, 16.27], [-2.05, 6.15, 16.27], [-2.05, 4.1, 17.48], [-4.1, 6.15, 18.81], [-2.05, 4.1, 20.61], [-4.12, 6.12, 21.97], [-4.1, 4.03, 23.19], [-2.05, 6.13, 23.16], [-2.04, 4.1, 24.38], [-4.21, 6.02, 25.62], [-2.05, 8.2, 6.73], [-4.1, 10.25, 8.15], [-4.09, 8.2, 9.36], [-2.05, 10.25, 9.36], [-2.05, 8.2, 10.57], [-4.1, 10.25, 11.92], [-2.05, 8.2, 13.72], [-4.1, 10.25, 15.06], [-4.1, 8.2, 16.27], [-2.05, 10.25, 16.27], [-2.05, 8.2, 17.48], [-4.1, 10.25, 18.81], [-2.05, 8.2, 20.61], [-4.09, 10.28, 21.99], [-4.12, 8.21, 23.14], [-2.03, 10.23, 23.17], [-2.12, 8.15, 24.39], [-3.89, 10.35, 25.68], [-6.15, 4.1, 6.73], [0.0, 2.05, 8.15], [-8.19, 4.1, 9.36], [-6.14, 6.15, 9.36], [-6.15, 4.1, 10.57], [0.0, 2.05, 11.92], [-6.15, 4.1, 13.72], [0.0, 2.05, 15.06], [0.0, 0.0, 16.27], [-6.15, 6.15, 16.27], [-6.15, 4.1, 17.48], [0.0, 2.05, 18.81], [-6.15, 4.1, 20.61], [0.02, 2.07, 22.01], [-8.17, 4.12, 23.19], [-6.13, 6.15, 23.14], [-6.12, 4.08, 24.41], [0.2, 2.31, 25.6], [2.05, 4.1, 6.73], [0.0, 6.15, 8.15], [0.01, 4.1, 9.36], [2.05, 6.15, 9.36], [-6.15, 8.2, 10.57], [0.0, 6.15, 11.92], [2.05, 4.1, 13.72], [0.0, 6.15, 15.06], [0.0, 4.1, 16.27], [2.05, 6.15, 16.27], [2.05, 4.1, 17.48], [0.0, 6.15, 18.81], [2.05, 4.1, 20.61], [0.01, 6.16, 21.97], [0.03, 4.16, 23.19], [2.05, 6.17, 23.24], [-6.09, 8.24, 24.42], [-0.57, 5.98, 26.33], [2.05, 8.2, 6.73], [-4.1, 2.05, 8.15], [0.01, 8.2, 9.36], [-2.05, 2.05, 9.36], [2.05, 8.2, 10.57], [-4.1, 2.05, 11.92], [2.05, 8.2, 13.72], [-4.1, 2.05, 15.06], [0.0, 8.2, 16.27], [-2.05, 2.05, 16.27], [2.05, 8.2, 17.48], [-4.1, 2.05, 18.81], [2.05, 8.2, 20.61], [-0.0, 10.2, 21.98], [-0.0, 8.16, 23.22], [-2.06, 2.06, 23.23], [2.06, 8.21, 24.45], [-0.35, 9.47, 26.19], [-3.44, 10.6, 45.11], [-1.81, 10.45, 44.13], [-6.79, 3.89, 43.29], [-2.38, 9.3, 42.67], [-4.17, 9.13, 41.8], [-5.27, 3.52, 40.92], [-3.56, 10.36, 40.39], [-1.78, 10.5, 39.5], [-6.84, 3.79, 38.6], [-2.4, 9.26, 38.11], [-4.17, 9.13, 37.21], [-5.26, 3.54, 36.31], [-3.55, 10.38, 35.82], [-1.78, 10.5, 34.93], [-6.84, 3.79, 34.03], [-2.4, 9.26, 33.54], [-4.17, 9.13, 32.64], [-5.24, 3.52, 31.76], [-3.57, 10.37, 31.26], [-1.79, 10.48, 30.42], [-6.75, 3.83, 29.64], [-2.41, 9.36, 28.95], [-4.16, 9.11, 27.96], [-5.34, 3.84, 27.03], [-5.49, 6.5, 45.11], [-3.85, 6.35, 44.13], [-4.74, 7.99, 43.29], [-4.43, 5.2, 42.67], [-6.22, 5.04, 41.8], [-3.22, 7.62, 40.92], [-5.61, 6.26, 40.39], [-3.83, 6.4, 39.5], [-4.79, 7.89, 38.6], [-4.45, 5.16, 38.11], [-6.22, 5.03, 37.21], [-3.21, 7.64, 36.31], [-5.6, 6.28, 35.82], [-3.83, 6.4, 34.93], [-4.79, 7.89, 34.03], [-4.45, 5.16, 33.54], [-6.22, 5.03, 32.64], [-3.2, 7.65, 31.71], [-5.61, 6.26, 31.19], [-3.81, 6.42, 30.33], [-4.75, 7.88, 29.38], [-4.43, 5.21, 28.9], [-6.31, 5.0, 28.21], [-2.92, 7.97, 26.97], [-0.71, 9.23, 45.11], [0.93, 9.08, 44.13], [-4.06, 2.52, 43.29], [0.35, 7.93, 42.67], [-1.44, 7.77, 41.8], [-2.53, 2.16, 40.92], [-0.82, 9.0, 40.39], [0.95, 9.13, 39.5], [-4.11, 2.43, 38.6], [0.33, 7.89, 38.11], [-1.44, 7.77, 37.21], [-2.53, 2.18, 36.31], [-0.82, 9.01, 35.82], [0.95, 9.13, 34.93], [-4.11, 2.43, 34.03], [0.33, 7.89, 33.54], [-1.44, 7.77, 32.64], [-2.54, 2.17, 31.73], [-0.82, 8.97, 31.22], [0.94, 9.1, 30.36], [-4.13, 2.37, 29.38], [0.36, 7.82, 28.91], [-1.37, 7.92, 28.07], [-2.3, 3.02, 26.74], [-2.75, 5.13, 45.11], [-1.12, 4.98, 44.13], [-2.01, 6.62, 43.29], [-1.7, 3.83, 42.67], [-3.49, 3.67, 41.8], [-0.48, 6.26, 40.92], [-2.87, 4.9, 40.39], [-1.1, 5.03, 39.5], [-2.06, 6.52, 38.6], [-1.71, 3.79, 38.11], [-3.49, 3.67, 37.21], [-0.48, 6.28, 36.31], [-2.87, 4.91, 35.82], [-1.1, 5.03, 34.93], [-2.06, 6.52, 34.03], [-1.71, 3.79, 33.54], [-3.49, 3.67, 32.64], [-0.48, 6.28, 31.71], [-2.87, 4.92, 31.22], [-1.1, 5.03, 30.31], [-2.04, 6.55, 29.35], [-1.76, 3.77, 28.95], [-3.61, 3.65, 28.03], [1.91, 7.64, 26.7], [2.03, 7.86, 45.11], [3.66, 7.71, 44.13], [-1.33, 1.15, 43.29], [3.09, 6.56, 42.67], [1.3, 6.4, 41.8], [0.2, 0.79, 40.92], [1.91, 7.63, 40.39], [3.69, 7.77, 39.5], [-1.38, 1.06, 38.6], [3.07, 6.52, 38.11], [1.3, 6.4, 37.21], [0.21, 0.81, 36.31], [1.91, 7.64, 35.82], [3.69, 7.77, 34.93], [-1.38, 1.06, 34.03], [3.07, 6.52, 33.54], [1.3, 6.4, 32.64], [0.19, 0.81, 31.73], [1.91, 7.61, 31.22], [3.68, 7.77, 30.31], [-1.46, 1.11, 29.46], [3.14, 6.47, 28.93], [1.41, 6.35, 27.98], [0.14, 0.55, 27.59], [-0.02, 3.76, 45.11], [1.61, 3.61, 44.13], [0.72, 5.25, 43.29], [1.04, 2.47, 42.67], [-0.75, 2.3, 41.8], [2.25, 4.89, 40.92], [-0.14, 3.53, 40.39], [1.64, 3.67, 39.5], [0.67, 5.16, 38.6], [1.02, 2.42, 38.11], [-0.75, 2.3, 37.21], [2.26, 4.91, 36.31], [-0.14, 3.54, 35.82], [1.64, 3.67, 34.93], [0.67, 5.16, 34.03], [1.02, 2.42, 33.54], [-0.75, 2.3, 32.64], [2.26, 4.91, 31.71], [-0.13, 3.54, 31.21], [1.65, 3.7, 30.31], [0.66, 5.18, 29.37], [1.03, 2.56, 28.81], [-0.8, 2.22, 27.99], [2.27, 4.78, 27.07]], "relaxed_positions_A": [[-2.05, 4.1, 6.73], [-4.1, 6.15, 8.15], [-4.09, 4.1, 9.36], [-2.05, 6.15, 9.36], [-2.05, 4.1, 10.57], [-4.1, 6.15, 11.92], [-2.05, 4.1, 13.72], [-4.1, 6.15, 15.06], [-4.1, 4.1, 16.27], [-2.05, 6.15, 16.27], [-2.05, 4.1, 17.48], [-4.1, 6.15, 18.81], [-2.05, 4.1, 20.61], [-4.11, 6.12, 21.94], [-4.1, 4.04, 23.16], [-2.05, 6.13, 23.14], [-2.04, 4.1, 24.35], [-4.2, 6.01, 25.62], [-2.05, 8.2, 6.73], [-4.1, 10.25, 8.15], [-4.09, 8.2, 9.36], [-2.05, 10.25, 9.36], [-2.05, 8.2, 10.57], [-4.1, 10.25, 11.92], [-2.05, 8.2, 13.72], [-4.1, 10.25, 15.06], [-4.1, 8.2, 16.27], [-2.05, 10.25, 16.27], [-2.05, 8.2, 17.48], [-4.1, 10.25, 18.81], [-2.05, 8.2, 20.61], [-4.09, 10.27, 21.96], [-4.12, 8.2, 23.12], [-2.03, 10.23, 23.15], [-2.11, 8.16, 24.37], [-3.9, 10.36, 25.66], [-6.15, 4.1, 6.73], [0.0, 2.05, 8.15], [-8.19, 4.1, 9.36], [-6.14, 6.15, 9.36], [-6.15, 4.1, 10.57], [0.0, 2.05, 11.92], [-6.15, 4.1, 13.72], [0.0, 2.05, 15.06], [0.0, 0.0, 16.27], [-6.15, 6.15, 16.27], [-6.15, 4.1, 17.48], [0.0, 2.05, 18.81], [-6.15, 4.1, 20.61], [0.02, 2.06, 21.97], [-8.17, 4.12, 23.16], [-6.13, 6.16, 23.12], [-6.12, 4.08, 24.38], [0.22, 2.29, 25.62], [2.05, 4.1, 6.73], [0.0, 6.15, 8.15], [0.01, 4.1, 9.36], [2.05, 6.15, 9.36], [-6.15, 8.2, 10.57], [0.0, 6.15, 11.92], [2.05, 4.1, 13.72], [0.0, 6.15, 15.06], [0.0, 4.1, 16.27], [2.05, 6.15, 16.27], [2.05, 4.1, 17.48], [0.0, 6.15, 18.81], [2.05, 4.1, 20.61], [0.01, 6.16, 21.95], [0.03, 4.15, 23.18], [2.05, 6.16, 23.22], [-6.09, 8.23, 24.39], [-0.61, 5.98, 26.36], [2.05, 8.2, 6.73], [-4.1, 2.05, 8.15], [0.01, 8.2, 9.36], [-2.05, 2.05, 9.36], [2.05, 8.2, 10.57], [-4.1, 2.05, 11.92], [2.05, 8.2, 13.72], [-4.1, 2.05, 15.06], [0.0, 8.2, 16.27], [-2.05, 2.05, 16.27], [2.05, 8.2, 17.48], [-4.1, 2.05, 18.81], [2.05, 8.2, 20.61], [0.0, 10.21, 21.95], [-0.0, 8.16, 23.21], [-2.05, 2.06, 23.21], [2.06, 8.2, 24.42], [-0.35, 9.47, 26.21], [-3.46, 10.61, 45.07], [-1.82, 10.46, 44.1], [-6.81, 3.9, 43.25], [-2.4, 9.31, 42.64], [-4.19, 9.15, 41.76], [-5.28, 3.54, 40.88], [-3.57, 10.37, 40.36], [-1.8, 10.51, 39.46], [-6.86, 3.8, 38.56], [-2.42, 9.27, 38.07], [-4.19, 9.14, 37.18], [-5.28, 3.56, 36.28], [-3.57, 10.39, 35.79], [-1.8, 10.51, 34.89], [-6.86, 3.8, 33.99], [-2.42, 9.27, 33.5], [-4.19, 9.14, 32.6], [-5.26, 3.52, 31.75], [-3.59, 10.39, 31.23], [-1.81, 10.49, 30.38], [-6.75, 3.86, 29.62], [-2.43, 9.36, 28.92], [-4.17, 9.12, 27.91], [-5.39, 3.84, 27.0], [-5.5, 6.51, 45.07], [-3.87, 6.36, 44.1], [-4.76, 8.0, 43.25], [-4.45, 5.21, 42.64], [-6.24, 5.05, 41.76], [-3.24, 7.64, 40.88], [-5.62, 6.28, 40.36], [-3.85, 6.41, 39.46], [-4.81, 7.9, 38.56], [-4.46, 5.17, 38.07], [-6.24, 5.05, 37.18], [-3.23, 7.66, 36.28], [-5.62, 6.29, 35.79], [-3.85, 6.41, 34.89], [-4.81, 7.9, 33.99], [-4.46, 5.17, 33.5], [-6.24, 5.05, 32.6], [-3.22, 7.66, 31.69], [-5.62, 6.28, 31.16], [-3.82, 6.43, 30.28], [-4.77, 7.89, 29.34], [-4.45, 5.22, 28.87], [-6.33, 5.02, 28.17], [-2.92, 7.98, 26.94], [-0.72, 9.24, 45.07], [0.91, 9.09, 44.1], [-4.08, 2.53, 43.25], [0.34, 7.94, 42.64], [-1.45, 7.78, 41.76], [-2.55, 2.17, 40.88], [-0.84, 9.01, 40.36], [0.94, 9.15, 39.46], [-4.13, 2.44, 38.56], [0.32, 7.9, 38.07], [-1.45, 7.78, 37.18], [-2.54, 2.19, 36.28], [-0.84, 9.02, 35.79], [0.94, 9.15, 34.89], [-4.13, 2.44, 33.99], [0.32, 7.9, 33.5], [-1.45, 7.78, 32.6], [-2.57, 2.18, 31.71], [-0.84, 8.99, 31.2], [0.92, 9.11, 30.32], [-4.16, 2.39, 29.35], [0.34, 7.82, 28.89], [-1.38, 7.93, 28.03], [-2.31, 3.05, 26.7], [-2.77, 5.14, 45.07], [-1.14, 4.99, 44.1], [-2.03, 6.63, 43.25], [-1.71, 3.84, 42.64], [-3.5, 3.68, 41.76], [-0.5, 6.27, 40.88], [-2.89, 4.91, 40.36], [-1.11, 5.05, 39.46], [-2.08, 6.54, 38.56], [-1.73, 3.8, 38.07], [-3.5, 3.68, 37.18], [-0.49, 6.29, 36.28], [-2.89, 4.92, 35.79], [-1.11, 5.05, 34.89], [-2.08, 6.54, 33.99], [-1.73, 3.8, 33.5], [-3.5, 3.68, 32.6], [-0.5, 6.29, 31.68], [-2.89, 4.94, 31.19], [-1.12, 5.04, 30.27], [-2.06, 6.57, 29.33], [-1.8, 3.78, 28.92], [-3.64, 3.66, 27.97], [1.9, 7.65, 26.67], [2.01, 7.88, 45.07], [3.64, 7.73, 44.1], [-1.35, 1.17, 43.25], [3.07, 6.58, 42.64], [1.28, 6.41, 41.76], [0.18, 0.8, 40.88], [1.89, 7.64, 40.36], [3.67, 7.78, 39.46], [-1.39, 1.07, 38.56], [3.05, 6.54, 38.07], [1.28, 6.41, 37.18], [0.19, 0.82, 36.28], [1.9, 7.66, 35.79], [3.67, 7.78, 34.89], [-1.39, 1.07, 33.99], [3.05, 6.54, 33.5], [1.28, 6.41, 32.6], [0.17, 0.82, 31.7], [1.9, 7.63, 31.19], [3.67, 7.8, 30.25], [-1.48, 1.14, 29.44], [3.11, 6.47, 28.9], [1.39, 6.35, 27.94], [0.1, 0.54, 27.62], [-0.04, 3.78, 45.07], [1.59, 3.63, 44.1], [0.7, 5.27, 43.25], [1.02, 2.48, 42.64], [-0.77, 2.31, 41.76], [2.23, 4.9, 40.88], [-0.16, 3.54, 40.36], [1.62, 3.68, 39.46], [0.66, 5.17, 38.56], [1.0, 2.44, 38.07], [-0.77, 2.31, 37.18], [2.24, 4.92, 36.28], [-0.15, 3.56, 35.79], [1.62, 3.68, 34.89], [0.66, 5.17, 33.99], [1.0, 2.44, 33.5], [-0.77, 2.31, 32.6], [2.24, 4.91, 31.69], [-0.14, 3.55, 31.18], [1.63, 3.71, 30.26], [0.65, 5.19, 29.34], [1.0, 2.58, 28.78], [-0.83, 2.24, 27.95], [2.26, 4.78, 27.03]], "largest_force_eV_per_A": 0.074}, "notes_on_the_results": {"warnings": ["The joined cell has rearranged, moving an atom of F in MgF₂ by 2.8 Å, and another search could end elsewhere.", "The crystals have begun to react or mix, and the values include that. These atoms have lost at least half of their shortest bonds to their own crystal, and are bonded to the other: 1 F of MgF₂ (from Mg to La)."]}, "run_times": ["structure search with the learned potential PET-MAD and D3 (234 atoms): 762 s on 16 vCPUs (AMD EPYC).", "r²SCAN+rVV10 potentials and edges of a bulk crystal in our DFT code, 2 runs (6 atoms): 3 to 6 s each on 16 vCPUs (AMD EPYC).", "HSE06 band edges of a bulk crystal in our DFT code, 2 runs (6 atoms): 5 to 8 s each on 16 vCPUs (AMD EPYC, Intel Xeon).", "r²SCAN+rVV10 relaxation of a slab in our DFT code, 3 runs (90 to 234 atoms): 89 to 825 s each on 16 vCPUs (AMD EPYC, Intel Xeon).", "r²SCAN+rVV10 single point of a slab in our DFT code, 3 runs (90 to 234 atoms): 37 to 171 s each on 16 vCPUs (AMD EPYC, Intel Xeon)."]}